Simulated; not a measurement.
{"material": "Fm-3m Au(111) on P-3m1 HfS₂(0001)", "family": "metals on semiconductors and insulators", "design": {"substrate": "HfS2", "film": "Au", "fit": 1}, "method": "One abrupt interface between two stoichiometric slabs in vacuum, at 0 K, with the film strained to the substrate. Indices are on the axes of each space group's standard setting. Each crystal was relaxed beforehand in r²SCAN+rVV10 in VASP. The learned potential PET-MAD ranked its faces and endings, and with D3 chose the arrangement, and but for magnetic metals and some other magnets set the film's thinning and inner displacements and each slab's far face, which DFT holds as they are. r²SCAN+rVV10 in our DFT code (PAW, 480 eV, dipole correction) relaxed up to 6 Å on each side of the interface, and the same atoms of each slab alone, for up to three pairs of endings. The values are those of the pair with the highest work of separation less the cost of its two cuts, which is the potential's less what the bare slabs gain in DFT. Band edges are those of the unstrained bulk crystals in HSE06, plus any spin–orbit shift from r²SCAN in VASP, lined up by the atoms' potentials in each slab's middle, and followed to the interface along any field there.", "check_against_measurements": {"summary": "The barriers were compared with published measurements on 249 pairs, whatever face was measured and with a pair's two barriers related by its measured gap, and were 0.45 eV off for electrons and 0.53 for holes (root mean square), with the largest misses on wide gaps. Their differences between two substrates under one metal beat predicting none, though for electrons only narrowly without the gaps of over 5 eV, but those between two metals on one substrate didn't: they were 0.44 eV off against 0.38, though 70% of those measured at 0.2 eV or more had the right sign. The works were compared with those of 62 pairs, mostly from liquid drops on ceramics or glass and then raised by 28% (the median by which the solid metals' calculated surface energies exceed their liquids' measured surface tensions), and were 0.76 J/m² too high on average, most of all on nitrides, SiC and diamond, and their differences were worse than predicting none (1.04 against 0.54 J/m²). The dipole is unchecked. Where two metals' barriers were calculated to differ by 0.65 eV or more, the measured difference was typically a third of that, so a ranking of metals is the calculation's, and may not hold in real contacts. The 25 electron barriers that were calculated at 0.6 eV or less, with 1.5 eV or more for holes, were 0.5 eV too low on average. About a fifth of the library was added after this comparison: most of its magnets, ordered alloys and semimetals, every crystal of over 24 atoms, and those with Pr, Nd or a noble gas. Eleven electron barriers with those metals, seven of them Cr's, were then 0.77 eV off, or 0.43 without Cr on BN, which was 2.2 eV too low. Three more were stopped unfinished.", "properties": {"electron barrier": {"bar": "missed, with an error in a change of substrate of 0.63 eV, against a bar of 0.40 and 1.31 for predicting no change", "least_change_taken_as_resolved": "0.65 eV"}, "hole barrier": {"bar": "missed, with an error in a change of substrate of 0.80 eV, against a bar of 0.40 and 1.71 for predicting no change", "least_change_taken_as_resolved": "0.8 eV"}}, "failed": {"a barrier's change between two metals on one substrate": "an error of 0.44 eV, against a bar of 0.40 and 0.38 for predicting no change", "work of separation": "an error in a change of 1.04 J/m², against a bar of 0.45 and 0.54 for predicting no change"}}, "warnings": ["Nothing tests how far the two crystals would react in time, or whether this interface could be grown. Other faces, endings or oxygen contents can give very different values."], "caution": "Some of these results are doubtful; see the notes after them.", "substrate": {"formula": "HfS2", "space_group": "P-3m1", "lattice_lengths_A": [3.63, 3.63, 5.885], "face": "(0001)", "cells_in_the_ending": 1, "outer_planes_before_relaxing": "S, Hf at 1.4 Å, S at 2.9 Å", "on_the_relaxed_bare_face": "each element's outermost atom lies at a depth of 0.0 Å for S and 1.4 Å for Hf", "hse06_gap_eV": 1.85, "r2scan_rvv10_gap_without_spin_orbit_coupling_eV": 1.33, "spin_orbit_coupling_included": true, "bare_ionisation_energy_eV": 6.81, "bare_electron_affinity_eV": 4.96}, "film": {"formula": "Au", "space_group": "Fm-3m", "lattice_lengths_A": [4.112, 4.112, 4.112], "face": "(111)", "cells_in_the_ending": 1, "outer_planes_before_relaxing": "Au, Au at 2.4 Å", "note": "The lattice lengths are the unstrained crystal's, and the bare levels the strained film's.", "bare_work_function_eV": 5.45}, "fit": "12 cells of Au(111) on 7 of HfS₂(0001), with [1-21] along [5-4-10], in 79.9 Å² and 144 atoms; the film is strained by −4.6% and −4.6% in the plane and +6.2% along its normal", "values": {"electron_barrier_eV": 0.27, "hole_barrier_eV": 1.57, "work_of_separation_J_per_m2": 0.51, "shortest_distance_across_A": 2.9, "interface_dipole_eV": 0.22}, "standard_errors": {"electron_barrier_eV": 0.2, "hole_barrier_eV": 0.2, "interface_dipole_eV": 0.2}, "definitions": {"electron_barrier_eV": "The substrate's conduction edge less the Fermi level.", "hole_barrier_eV": "The Fermi level less the substrate's valence edge.", "work_of_separation_J_per_m2": "The energy to part the interface into two relaxed slabs, with the film still strained.", "shortest_distance_across_A": "The shortest distance between an atom of the substrate and one of the film.", "interface_dipole_eV": "How far joining raises the film's levels against the substrate's, from where a common vacuum level puts them.", "standard_errors": "Rough allowances for tied endings, a field in a slab, charge in r²SCAN's bands or a semimetal's gap on the k-mesh. They aren't statistical, and leave out the method's own error."}, "search": ["the learned potential PET-MAD, with D3's dispersion, relaxed 32 placings, and has a work of separation of 0.49 J/m² for this one", "HfS₂ ends, before relaxing and in one cell of its face, in S, Hf at 1.4 Å, S at 2.9 Å"], "other_endings": [], "bonding": "shortest distance across 2.90 Å (Au–S, the film's atom first); contacts within 1.17 times their covalent radii and 0.7 Å of both atoms' shortest: none", "structure": {"cell_A": [[-1.815, 9.431, 0.0], [-7.26, -6.287, 0.0], [0.0, 0.0, 48.0]], "symbols": "S Hf S S Hf S S Hf S S Hf S S Hf S S Hf S S Hf S S Hf S S Hf S S Hf S S Hf S S Hf S S Hf S S Hf S S Hf S S Hf S S Hf S S Hf S S Hf S S Hf S S Hf S S Hf S S Hf S S Hf S S Hf S S Hf S S Hf S S Hf S Au Au Au Au Au Au Au Au Au Au Au Au Au Au Au Au Au Au Au Au Au Au Au Au Au Au Au Au Au Au Au Au Au Au Au Au Au Au Au Au Au Au Au Au Au Au Au Au Au Au Au Au Au Au Au Au Au Au Au Au", "substrate_atoms": 84, "positions_from_the_learned_potential_A": [[-3.63, -2.1, 7.1], [-5.45, -3.16, 8.54], [-5.45, -1.06, 9.97], [-3.63, -2.1, 12.98], [-5.44, -3.14, 14.42], [-5.44, -1.05, 15.85], [-3.63, -2.1, 18.87], [-5.44, -3.14, 20.3], [-5.44, -1.05, 21.74], [-3.62, -2.09, 24.72], [-5.44, -3.14, 26.13], [-5.45, -1.04, 27.59], [-5.45, 1.04, 7.1], [-7.27, -0.01, 8.54], [-7.26, 2.09, 9.97], [-5.44, 1.05, 12.98], [-7.26, 0.0, 14.42], [-7.26, 2.1, 15.85], [-5.44, 1.05, 18.87], [-7.26, 0.0, 20.3], [-7.26, 2.1, 21.74], [-5.44, 1.06, 24.72], [-7.26, 0.0, 26.12], [-7.26, 2.09, 27.59], [-1.82, 1.04, 7.1], [-3.64, -0.01, 8.54], [-3.63, 2.09, 9.97], [-1.81, 1.05, 12.98], [-3.63, 0.0, 14.42], [-3.63, 2.1, 15.85], [-1.81, 1.05, 18.87], [-3.63, 0.0, 20.3], [-3.63, 2.1, 21.74], [-1.81, 1.05, 24.73], [-3.63, 0.01, 26.14], [-3.63, 2.1, 27.59], [-3.63, 4.18, 7.1], [-5.45, 3.13, 8.54], [-5.45, 5.23, 9.97], [-3.63, 4.19, 12.98], [-5.44, 3.14, 14.42], [-5.44, 5.24, 15.85], [-3.63, 4.19, 18.87], [-5.44, 3.14, 20.3], [-5.44, 5.24, 21.74], [-3.63, 4.2, 24.72], [-5.45, 3.15, 26.14], [-5.45, 5.25, 27.59], [-7.26, 4.18, 7.1], [-1.82, 9.42, 8.54], [-7.26, -4.2, 9.97], [-7.26, 4.19, 12.98], [0.0, 0.0, 14.42], [-7.26, -4.19, 15.85], [-7.26, 4.19, 18.87], [0.0, 0.0, 20.3], [-7.26, -4.19, 21.74], [-7.26, 4.19, 24.72], [-0.0, 0.0, 26.15], [-7.25, -4.18, 27.59], [-7.26, -2.1, 7.1], [-1.82, 3.13, 8.54], [-1.82, 5.23, 9.97], [-7.26, -2.1, 12.98], [-1.81, 3.14, 14.42], [-1.81, 5.24, 15.85], [-7.26, -2.1, 18.87], [-1.81, 3.14, 20.3], [-1.81, 5.24, 21.74], [-7.26, -2.09, 24.71], [-1.81, 3.15, 26.14], [-1.8, 5.24, 27.59], [-1.82, 7.33, 7.1], [-3.64, 6.27, 8.54], [-1.82, -1.06, 9.97], [-1.81, 7.33, 12.98], [-3.63, 6.29, 14.42], [-1.81, -1.05, 15.85], [-1.81, 7.33, 18.87], [-3.63, 6.29, 20.3], [-1.81, -1.05, 21.74], [-1.82, 7.34, 24.72], [-3.63, 6.29, 26.14], [-1.82, -1.04, 27.6], [-5.46, -2.41, 40.9], [-5.76, -0.83, 38.3], [-4.26, -1.35, 35.76], [-5.47, -2.41, 33.19], [-5.78, -0.87, 30.57], [-1.83, 0.74, 40.9], [-2.13, 2.31, 38.3], [-0.63, 1.79, 35.76], [-1.84, 0.73, 33.25], [-2.15, 2.28, 30.66], [-2.74, -1.88, 40.9], [-3.04, -0.31, 38.3], [-1.54, -0.83, 35.76], [-2.75, -1.9, 33.24], [-3.06, -0.34, 30.66], [-5.46, 4.93, 40.9], [-3.95, -2.93, 38.3], [-4.26, 5.98, 35.76], [-5.47, 4.92, 33.25], [-3.96, -2.96, 30.63], [-6.37, -5.02, 40.9], [-6.67, -3.45, 38.3], [-5.17, -3.97, 35.76], [-6.38, -5.03, 33.24], [-6.69, -3.48, 30.61], [-1.83, 8.07, 40.9], [-0.32, 0.22, 38.3], [-7.89, 2.84, 35.76], [-1.84, 8.06, 33.23], [-0.34, 0.19, 30.68], [-2.74, 5.45, 40.9], [-3.04, 7.03, 38.3], [-1.54, 6.51, 35.76], [-2.75, 5.44, 33.23], [-3.05, 7.0, 30.66], [-6.37, 2.31, 40.9], [-6.67, 3.88, 38.3], [-5.17, 3.36, 35.76], [-6.38, 2.3, 33.23], [-6.69, 3.85, 30.66], [-7.28, -0.31, 40.9], [-7.58, 1.26, 38.3], [-6.07, 0.74, 35.76], [-7.29, -0.32, 33.18], [-7.59, 1.24, 30.61], [-0.93, 3.36, 40.9], [-1.23, 4.93, 38.3], [-6.98, -1.88, 35.76], [-0.94, 3.35, 33.21], [-1.24, 4.9, 30.59], [-3.65, 2.83, 40.9], [-3.95, 4.41, 38.3], [-2.44, 3.89, 35.76], [-3.66, 2.82, 33.24], [-3.96, 4.38, 30.67], [-4.56, 0.21, 40.9], [-4.86, 1.79, 38.3], [-3.35, 1.27, 35.76], [-4.57, 0.2, 33.21], [-4.87, 1.75, 30.63]], "relaxed_positions_A": [[-3.63, -2.1, 7.1], [-5.45, -3.16, 8.54], [-5.45, -1.06, 9.97], [-3.63, -2.1, 12.98], [-5.44, -3.14, 14.42], [-5.44, -1.05, 15.85], [-3.63, -2.1, 18.87], [-5.44, -3.14, 20.3], [-5.44, -1.05, 21.74], [-3.63, -2.09, 24.75], [-5.44, -3.14, 26.17], [-5.45, -1.04, 27.63], [-5.45, 1.04, 7.1], [-7.27, -0.01, 8.54], [-7.26, 2.09, 9.97], [-5.44, 1.05, 12.98], [-7.26, 0.0, 14.42], [-7.26, 2.1, 15.85], [-5.44, 1.05, 18.87], [-7.26, 0.0, 20.3], [-7.26, 2.1, 21.74], [-5.44, 1.06, 24.75], [-7.26, 0.0, 26.16], [-7.26, 2.09, 27.64], [-1.82, 1.04, 7.1], [-3.64, -0.01, 8.54], [-3.63, 2.09, 9.97], [-1.81, 1.05, 12.98], [-3.63, 0.0, 14.42], [-3.63, 2.1, 15.85], [-1.81, 1.05, 18.87], [-3.63, 0.0, 20.3], [-3.63, 2.1, 21.74], [-1.81, 1.05, 24.75], [-3.63, 0.01, 26.18], [-3.63, 2.1, 27.64], [-3.63, 4.18, 7.1], [-5.45, 3.13, 8.54], [-5.45, 5.23, 9.97], [-3.63, 4.19, 12.98], [-5.44, 3.14, 14.42], [-5.44, 5.24, 15.85], [-3.63, 4.19, 18.87], [-5.44, 3.14, 20.3], [-5.44, 5.24, 21.74], [-3.63, 4.19, 24.76], [-5.44, 3.15, 26.19], [-5.44, 5.25, 27.64], [-7.26, 4.18, 7.1], [-1.82, 9.42, 8.54], [-7.26, -4.2, 9.97], [-7.26, 4.19, 12.98], [0.0, 0.0, 14.42], [-7.26, -4.19, 15.85], [-7.26, 4.19, 18.87], [0.0, 0.0, 20.3], [-7.26, -4.19, 21.74], [-7.26, 4.19, 24.76], [0.0, 0.01, 26.2], [-7.25, -4.18, 27.64], [-7.26, -2.1, 7.1], [-1.82, 3.13, 8.54], [-1.82, 5.23, 9.97], [-7.26, -2.1, 12.98], [-1.81, 3.14, 14.42], [-1.81, 5.24, 15.85], [-7.26, -2.1, 18.87], [-1.81, 3.14, 20.3], [-1.81, 5.24, 21.74], [-7.26, -2.1, 24.74], [-1.81, 3.15, 26.18], [-1.8, 5.24, 27.64], [-1.82, 7.33, 7.1], [-3.64, 6.27, 8.54], [-1.82, -1.06, 9.97], [-1.81, 7.33, 12.98], [-3.63, 6.29, 14.42], [-1.81, -1.05, 15.85], [-1.81, 7.33, 18.87], [-3.63, 6.29, 20.3], [-1.81, -1.05, 21.74], [-1.82, 7.34, 24.75], [-3.62, 6.29, 26.19], [-1.82, -1.05, 27.64], [-5.38, -2.43, 40.8], [-5.68, -0.86, 38.21], [-4.18, -1.38, 35.67], [-5.46, -2.42, 33.15], [-5.81, -0.85, 30.51], [-1.75, 0.71, 40.8], [-2.05, 2.29, 38.21], [-0.55, 1.76, 35.67], [-1.83, 0.72, 33.19], [-2.19, 2.3, 30.63], [-2.66, -1.91, 40.8], [-2.96, -0.33, 38.21], [-1.45, -0.86, 35.67], [-2.73, -1.9, 33.19], [-3.09, -0.33, 30.63], [-5.38, 4.9, 40.8], [-3.87, -2.95, 38.21], [-4.18, 5.96, 35.67], [-5.45, 4.91, 33.2], [-4.0, -2.95, 30.63], [-6.29, -5.05, 40.8], [-6.59, -3.48, 38.21], [-5.08, -4.0, 35.67], [-6.36, -5.04, 33.18], [-6.73, -3.47, 30.57], [-1.75, 8.05, 40.8], [-0.24, 0.19, 38.21], [-7.8, 2.81, 35.67], [-1.82, 8.05, 33.18], [-0.37, 0.2, 30.66], [-2.66, 5.43, 40.8], [-2.96, 7.0, 38.21], [-1.45, 6.48, 35.67], [-2.72, 5.43, 33.18], [-3.09, 7.01, 30.65], [-6.29, 2.28, 40.8], [-6.59, 3.86, 38.21], [-5.08, 3.34, 35.67], [-6.36, 2.29, 33.18], [-6.72, 3.87, 30.66], [-7.19, -0.34, 40.8], [-7.5, 1.24, 38.21], [-5.99, 0.72, 35.67], [-7.27, -0.33, 33.12], [-7.63, 1.25, 30.57], [-0.84, 3.33, 40.8], [-1.14, 4.91, 38.21], [-6.9, -1.9, 35.67], [-0.92, 3.34, 33.15], [-1.28, 4.92, 30.54], [-3.56, 2.81, 40.8], [-3.87, 4.38, 38.21], [-2.36, 3.86, 35.67], [-3.64, 2.81, 33.19], [-4.0, 4.39, 30.67], [-4.47, 0.19, 40.8], [-4.77, 1.76, 38.21], [-3.27, 1.24, 35.67], [-4.55, 0.19, 33.17], [-4.91, 1.77, 30.63]], "largest_force_eV_per_A": 0.019}, "notes_on_the_results": {"known_limit": "Against measurements of liquid metals on crystals with a gap, this method's works of separation did worse than predicting no change. They are those of ideal, clean faces, and can be many times the measured ones, above all on diamond, SiC and nitrides. ", "warnings": ["The Fermi level has reached r²SCAN's own conduction band, whose carriers hold it back, so the barriers are less sure. The edges are read just behind the relaxed atoms."]}, "run_times": ["structure search with the learned potential PET-MAD and D3 (144 atoms): 206 s on 16 vCPUs (AMD EPYC).", "r²SCAN+rVV10 potentials and edges of a bulk crystal in our DFT code (3 atoms): 5 s on 16 vCPUs (AMD EPYC).", "HSE06 band edges of a bulk crystal in our DFT code (3 atoms): 8 s on 16 vCPUs (AMD EPYC).", "r²SCAN+rVV10 relaxation of a slab in our DFT code, 3 runs (60 to 144 atoms): 29 to 514 s each on 16 vCPUs (AMD EPYC).", "r²SCAN+rVV10 single point of a slab in our DFT code, 3 runs (60 to 144 atoms): 74 to 522 s each on 16 vCPUs (AMD EPYC, Intel Xeon)."]}